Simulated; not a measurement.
{"property": "nucleation of a metal on a surface: a small cluster, flat against heaped", "metal": "Zn", "atoms": 3, "substrate": "bare Ge(100), with buckled dimers (p(2×2))", "series": ["Zn clusters on bare Ge(100), with buckled dimers (p(2×2)), by the number of atoms", "Clusters of 3 atoms on bare Ge(100), with buckled dimers (p(2×2)), by the metal", "Clusters of 3 Zn atoms, by the substrate"], "slab": "The slab was cut from the bulk crystal, with 7 atomic layers and an H-capped back. The lowest 2 layers and their H are held. Its cell has 72 atoms. The p(2×2) buckling stands in for the real face's closely related c(4×2).", "method": "Plane-wave PAW DFT, with a dipole correction, a 2×2 k-mesh shifted off Γ and 0.03 eV of Gaussian smearing, from which the energies are extrapolated to none. r²SCAN+rVV10 (cutoff 510 eV) chose the structures. PBEsol (510 eV) and rev-vdW-DF2 (510 eV) relaxed those again wherever they give a value, with no wider search. All are on r²SCAN+rVV10's lattice. In the DFT code each final energy had a search for lower electronic states with collinear spins, which doesn't try every magnetic order. There is no spin–orbit, zero-point or thermal term, and no vibrations were calculated. The free atom is in each method's lowest state, which needn't be the real atom's.", "search": "The learned potentials PET-MAD-S v1.6.0 and PET-OMat-S v1.0.0 (with D3) and a third one relaxed 370 random, grown and altered starts, and any that split or came within 4.3 Å of its periodic image was dropped. r²SCAN+rVV10 at 450 eV on a 1×1 k-mesh shifted off Γ began to relax 17 of their low structures, and went on with 6, of which 3 had the full settings. A potential also chose some of the relaxations' steps, but every structure here ends on DFT's own forces (at most 0.06 eV/Å, or 0.08 in the other relaxed methods).", "definitions": "A cluster is heaped if an atom sits on top of others, or stands over 1.2 Å above one and clearly further from the slab, so an upright one counts. Any other is called flat, and can be tilted, puckered or even three-dimensional. Either may be a saddle. One under which a bond of the slab has parted counts apart, as reacted. Reactions, alloying and defects weren't searched for. But for their difference, the energies are of the lower of flat and heaped, and a positive binding is a gain.", "known_errors": "This method missed our own marks against measurements. In r²SCAN+rVV10, dimers' binding on metals had a median error of 47% (0.09 eV; always guessing the measured median gives 34%), too strong in 6 of 14, with the right sign in 10 of 11 changes over 0.1 eV. Lone atoms' binding, nearly all on metals, had a median error of 26% (0.53 eV; always guessing the measured median gives 15%), too strong in 21 of 26, with the right sign in 48 of 62 changes over 0.1 eV. Whether the flat cluster of six is the lower gave the observed wetting in 50 of 59 pairs, and wrongly said 'wets' in 9 and 'does not wet' in 0, while guessing that metals alone are wetted gets 50. No nitride, silica or passivated face was among these. A search of twice the effort from another seed, on 25 random pairs of this sort, ended over 0.1 eV lower for 8 of 129 structures and as much higher for 1 (by at most 1.2 eV, or 11% of that one's binding against free atoms). It found 6 forms that the first hadn't, and missed 3. With a denser mesh (and a metal one layer thicker) or a wider sheet, the binding per atom of 12 clusters of four against free atoms moved by at most 0.09 eV (2%). Heaped less flat moved by at most 0.11 eV (10% of its mean size), but for one case whose new search missed the lowest heap, by 2.0 eV.", "doubts": ["Some of these results are doubtful; see the notes after them."], "energies_eV": {"heaped less flat, for the whole cluster (positive if flat is lower)": {"r²SCAN+rVV10": 0.79, "PBEsol": 0.72, "rev-vdW-DF2": 0.61}, "binding per atom, against lone adatoms": {"r²SCAN+rVV10": 0.23, "PBEsol": 0.26, "rev-vdW-DF2": 0.11}, "binding of the last atom, against a lone adatom": {"r²SCAN+rVV10": 0.43, "PBEsol": 0.42, "rev-vdW-DF2": 0.28}, "energy per atom over the bulk metal": {"r²SCAN+rVV10": 0.21, "PBEsol": 0.25, "rev-vdW-DF2": 0.14}, "binding per atom, against free atoms": {"r²SCAN+rVV10": 1.48, "PBEsol": 1.33, "rev-vdW-DF2": 0.97}}, "agreement_on_the_sign": {"heaped less flat, for the whole cluster (positive if flat is lower)": "all 3 methods agree", "binding per atom, against lone adatoms": "all 3 methods agree"}, "structures_in_r²SCAN+rVV10": {"surface_cell_ang": [[11.31, 0.0], [0.0, 11.31]], "flat": {"shape": "planar", "raised_atoms": 0, "distances_between_neighbours_ang": [2.45, 2.58, 2.6], "each_atom's_nearest_in_the_slab_ang": ["Ge 2.40", "Ge 2.40", "Ge 2.55, Ge 2.57"], "heights_over_the_clean_slab's_highest_atom_but_H_ang": [0.89, 0.88, 0.48], "largest_move_of_a_slab_atom_but_H_ang": 1.0, "bader_charge_e": 0.7, "atoms'_Hirshfeld_moments_muB": [0.0, 0.0, 0.0], "moment_of_the_cell_muB": 0.0, "highest_filled_and_lowest_empty_level_on_the_mesh_from_the_vacuum_eV": [-4.67, -4.06], "binding_within_the_cluster_lifted_off_and_frozen_eV": 0.39, "binding_of_that_frozen_cluster_to_the_slab_eV": 4.04, "distance_to_its_periodic_image_ang": 8.9, "atoms_from_its_middle_ang": ["Zn -0.31 1.41 0.14", "Zn 1.38 -0.36 0.13", "Zn -1.07 -1.04 -0.27"], "nearest_slab_atoms_ang": ["Ge -0.36 3.44 -1.13", "Ge 3.43 -0.34 -1.13", "Ge -2.98 0.51 -0.97", "Ge 0.51 -2.95 -0.97", "Ge 1.59 -1.35 -2.56", "Ge -1.37 1.60 -2.55"]}, "heaped": {"shape": "planar", "raised_atoms": 1, "distances_between_neighbours_ang": [2.52, 2.52], "each_atom's_nearest_in_the_slab_ang": ["Ge 2.47, Ge 2.48", "Ge 2.47, Ge 2.48", "Ge 3.96"], "heights_over_the_clean_slab's_highest_atom_but_H_ang": [1.12, 1.12, 2.92], "largest_move_of_a_slab_atom_but_H_ang": 0.52, "bader_charge_e": 0.54, "atoms'_Hirshfeld_moments_muB": [0.0, 0.0, 0.0], "moment_of_the_cell_muB": 0.0, "highest_filled_and_lowest_empty_level_on_the_mesh_from_the_vacuum_eV": [-4.56, -3.88], "binding_within_the_cluster_lifted_off_and_frozen_eV": 0.23, "binding_of_that_frozen_cluster_to_the_slab_eV": 3.42, "distance_to_its_periodic_image_ang": 9.1, "atoms_from_its_middle_ang": ["Zn 1.21 -1.28 -0.60", "Zn -1.21 1.29 -0.60", "Zn 0.00 -0.01 1.20"], "nearest_slab_atoms_ang": ["Ge 0.45 2.29 -2.13", "Ge -0.45 -2.28 -2.13", "Ge 2.20 0.45 -2.07", "Ge -2.20 -0.44 -2.07", "Ge 1.29 -1.31 -3.58", "Ge -1.29 1.31 -3.58"]}}, "lone_adatom": {"binding_against_the_free_atom_eV": {"r²SCAN+rVV10": 1.25, "PBEsol": 1.07, "rev-vdW-DF2": 0.86}, "in_r²SCAN+rVV10": {"each_atom's_nearest_in_the_slab_ang": ["Ge 2.48, Ge 2.57"], "heights_over_the_clean_slab's_highest_atom_but_H_ang": [0.46], "largest_move_of_a_slab_atom_but_H_ang": 0.73, "bader_charge_e": 0.32, "atoms'_Hirshfeld_moments_muB": [0.0], "moment_of_the_cell_muB": 0.0, "highest_filled_and_lowest_empty_level_on_the_mesh_from_the_vacuum_eV": [-4.84, -4.33]}}, "free_atom's_unpaired_electrons": {"r²SCAN+rVV10": 0.0, "PBEsol": 0.0, "rev-vdW-DF2": 0.0, "HSE06+D3(BJ)": 0.0}, "bulk_metal_cohesive_energy_eV": {"r²SCAN+rVV10": 1.69, "PBEsol": 1.58, "rev-vdW-DF2": 1.1}, "clean_slab_in_r²SCAN+rVV10": {"band_edges_from_the_vacuum_on_a_2x2_mesh_through_Gamma_eV": [-4.95, -4.65]}, "other_runs": "Those of the lone adatom, the clean slab and the other references are in this pair's record of two atoms, and each smaller cluster's in its own.", "notes_on_the_results": {"doubts": ["Under the flat cluster of 2, a slab atom over 4.5 Å away moved by 1.0 Å, so its energy may include a change of the surface itself.", "Under the flat cluster, a slab atom over 4.5 Å away moved by 1.0 Å, so its energy may include a change of the surface itself."]}, "run_times": ["relaxations with a learned potential, and not DFT, 4 runs (75 atoms): 1 to 12 s each on one shared H100.", "search for a cluster's structures on the learned potential PET-MAD-S v1.6.0 (75 atoms): 580 s on 8 vCPUs (AMD EPYC).", "search for a cluster's structures on the learned potential PET-OMat-S v1.0.0 (75 atoms): 420 s on 8 vCPUs (AMD EPYC).", "r²SCAN+rVV10 points of a first look at a cluster, in the DFT code, 7 runs (75 atoms): 11 to 15 s each on one H100.", "r²SCAN+rVV10 points of a first look at a cluster (first steps chosen on PET-MAD-S v1.6.0, corrected to them), in the DFT code, 5 runs (75 atoms): 18 to 24 s each on one H100.", "r²SCAN+rVV10 points of a first look at a cluster (first steps chosen on PET-OMat-S v1.0.0, corrected to them), in the DFT code, 5 runs (75 atoms): 16 to 20 s each on one H100.", "r²SCAN+rVV10 points that relax a cluster (first steps chosen on PET-MAD-S v1.6.0, corrected to them), in the DFT code, 2 runs (75 atoms): 22 to 29 s each on one H100.", "r²SCAN+rVV10 points that relax a cluster (first steps chosen on PET-OMat-S v1.0.0, corrected to them), in the DFT code, 2 runs (75 atoms): 17 to 21 s each on one H100.", "r²SCAN+rVV10 points that relax a cluster, in the DFT code (75 atoms): 8 s on one H100.", "r²SCAN+rVV10 points that relax a cluster, with the search for lower states (first steps chosen on PET-MAD-S v1.6.0, corrected to them), in the DFT code, 2 runs (75 atoms): 26 to 27 s each on one H100.", "r²SCAN+rVV10 points that relax a cluster, with the search for lower states, in the DFT code (75 atoms): 21 s on one H100.", "PBEsol points that relax a cluster, with the search for lower states (first steps chosen on PET-MAD-S v1.6.0, corrected to them), in the DFT code, 2 runs (75 atoms): 24 to 31 s each on one H100.", "rev-vdW-DF2 points that relax a cluster, with the search for lower states (first steps chosen on PET-MAD-S v1.6.0, corrected to them), in the DFT code, 2 runs (75 atoms): 24 to 27 s each on one H100.", "r²SCAN+rVV10 single points of a cluster lifted off its slab, with the search for lower states, in the DFT code, 2 runs (3 atoms): 9 to 10 s each on one H100."]}